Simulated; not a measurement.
{"formula": "Ra5SrO6", "space_group": "C2/m", "property": "band gap", "method": {"name": "HSE06, without phonons or spin–orbit coupling, but for the values that name the coupling", "program": "dft", "known_error": "In our tests on 150 semiconductors to which it gave 1 to 4 eV, HSE06 missed the measured gap by 0.3 eV on average, and was up to about 1 eV too narrow in ionic ones."}, "notes": ["The change that spin–orbit coupling makes to the gap is from HSE06 made self-consistent with it.", "In our tests on 16 gaps under 4 eV, HSE06 with the coupling was 0.2 eV narrower than measured on average, and it can be 1 eV narrower in an ionic crystal.", "Coordinates of k are in the reciprocal axes of the conventional cell.", "The remaining notes are on the crystal's structure and ground state.", "Nearly all the compounds of Ra from which the hull is built are copies of like elements' compounds, so a missing competing phase is likelier than usual."], "values": {"band_gap_eV": 3.25, "gap_type": "direct", "valence_top_at": "zone-boundary point k = (0, 1, 0)", "conduction_bottom_at": "zone-boundary point k = (0, 1, 0)", "least_direct_gap_eV": 3.25, "band_gap_with_spin_orbit_eV": 3.11, "least_direct_gap_with_spin_orbit_eV": 3.11}, "structure": {"cell": {"a": 6.911, "b": 11.975, "c": 6.886, "beta": 109.44}, "sites": [["Ra", "2a", 0, 0, 0], ["Ra", "4g", 0, 0.3364, 0], ["Ra", "4h", 0, 0.1675, 0.5], ["Sr", "2d", 0, 0.5, 0.5], ["O", "4i", 0.2665, 0, 0.7447], ["O", "8j", 0.2362, 0.3434, 0.7397]], "relaxed_in": "r²SCAN", "starting_structure": "a guess, made by putting other elements into another crystal's structure, with its cell estimated from like compounds, by learned potentials and a fit to DFT's volumes"}, "ground_state": {"method": "r²SCAN", "program": "dft", "energy_above_hull_meV_per_atom": 24, "band_gap_eV": 2.36, "band_gap_with_spin_orbit_eV": 2.24, "magnetic_order": "none"}, "run_times": {"this_property": ["HSE06 single point with band energies (12 atoms, 36 k-points, bands at 3 k-points): 19 s on 32 vCPUs (Intel Xeon).", "HSE06 single point (12 atoms, 20 k-points): 12 s on 16 vCPUs (Intel Xeon).", "HSE06+SOC single point (12 atoms, 20 k-points): 6.7 min on 32 vCPUs (Intel Xeon).", "Together these used 3.8 vCPU-hours."]}}